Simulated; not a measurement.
{"formula": "CmAsO3", "space_group": "P2_1/m", "property": "magnetic ground state among collinear orders", "method": {"name": "r²SCAN", "program": "dft", "known_error": "On compounds of Ce, Yb and the actinides in our tests, it told rightly whether a magnet has a net moment or is an antiferromagnet in 29 of 41, and gave moments to 30 of 43 that have no magnetic order."}, "notes": ["The moments are spins alone, and a site's is that within a sphere whose radius is about 0.4 of its atom's shortest bond.", "The values with spin–orbit coupling rest on a further run, with no atom moved and the spins started along c. All the others leave it out.", "Nearly all the compounds of Cm from which the hull is built are copies of like elements' compounds, so a missing competing phase is likelier than usual.", "The gap in r²SCAN is typically 20 to 30% too narrow, by our tests."], "caution": "Some of these results are doubtful; see the notes after them.", "values": {"magnetic_order": "antiferromagnetic", "kind_of_order_is_decided_in_this_method": true, "net_moment_μB_per_formula_unit": 0.0, "site_moments_μB": {"Cm": [6.54, -6.54]}, "with_spin_orbit": {"sizes_of_spin_moments_μB": {"Cm": 6.37}}, "without_it_on_the_same_k_points": {"sizes_of_spin_moments_μB": {"Cm": 6.54}}, "list_of_orders": [{"order": "the ground state's order (spins opposed in all of the Cm–Cm pairs at 4.07 Å, all at 4.23 Å, half at 4.38 Å, none at 5.25 Å and none at 6.04 Å)", "energy_meV_per_magnetic_atom": -2.0}, {"order": "spins opposed in all of the Cm–Cm pairs at 4.07 Å, all at 4.23 Å, none at 4.38 Å, none at 5.25 Å and all at 6.04 Å", "energy_meV_per_magnetic_atom": -1.5}, {"order": "spins opposed in half of the Cm–Cm pairs at 4.07 Å, half at 4.23 Å, 1/4 at 4.38 Å, all at 5.25 Å and none at 6.04 Å", "energy_meV_per_magnetic_atom": -1.1}, {"order": "spins opposed in half of the Cm–Cm pairs at 4.07 Å, half at 4.23 Å, 1/4 at 4.38 Å, all at 5.25 Å and all at 6.04 Å", "energy_meV_per_magnetic_atom": -0.9}, {"order": "parallel spins", "energy_meV_per_magnetic_atom": 0}]}, "structure": {"cell": {"a": 4.369, "b": 5.249, "c": 6.045, "beta": 104.97}, "sites": [["Cm", "2e", 0.1604, 0.25, 0.2977], ["As", "2e", 0.4175, 0.25, 0.8563], ["O", "2e", 0.8282, 0.25, 0.8817], ["O", "4f", 0.3016, 0.4986, 0.6547]], "relaxed_in": "r²SCAN", "starting_structure": "a guess, made by putting other elements into another crystal's structure, with its cell estimated from like compounds, by learned potentials and a fit to DFT's volumes"}, "ground_state": {"method": "r²SCAN", "program": "dft", "energy_above_hull_meV_per_atom": 7}, "notes_on_the_results": {"notes": ["By their coarse meshes of k-points, the list's energies can be several meV off.", "Spins are opposed in all of the Cm–Cm pairs at 4.07 Å and in all at 4.23 Å. The spins form alternating (010) layers, 2.6 Å apart.", "This is the lowest state found from 12 collinear starts. The list's distances and energies, per Cm, are from rougher runs with fewer k-points, on the structure relaxed from parallel spins. With the full k-points, and relaxed only where that promised a gain, this state lies 2.0 meV per Cm below parallel spins. Relaxing this order promised next to no gain, so its structure is the one to which the parallel start relaxed. The list leaves out further states, from −0.9 up."]}}